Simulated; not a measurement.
{"series": "Adsorption of the hydrides of C, N, O and F on α-cristobalite SiO₂(101) with 2.4 OSiMe₃ and 2.4 OH per nm²", "what_changes": "the element", "about": "These values are gathered from the members' own records, and the series may have further members that aren't given here. A pair of members is compared in the methods that have both. The methods disagree on it if two put it in opposite orders, each by more than any stated margin, and it's otherwise too close to tell if one is within that margin. Signs are counted likewise. A percentage is null where the mean size is within the margin. Agreement between methods doesn't show that they're right.", "quantities": [{"quantity": "adsorption energy, in eV", "methods_and_checks": ["Plane-wave PAW DFT, with one adsorbate in a periodic slab's cell. A learned potential proposed the poses, r²SCAN+rVV10 relaxed the best, and the other functionals took its lowest structure, which they relaxed again on metals and left as it was elsewhere, so another form may be lower in them. Each value is for the lowest structure found in which the adsorbate stays whole, counted from the clean slab and the free adsorbate, and is negative for binding. A member that reacted in every start, or in effect in its lowest structure, is missing. Reactions weren't searched for and no barrier was calculated, so a member with no remark on a lower product may be only metastable too. Members can also differ in their cell, as each one's coverage shows, and unlike surfaces in their slab's thickness and in how fully they're ended."], "members": [{"member": "CH4", "note": "0.6 per nm²; no bond to the surface, reaching below the outermost atoms; its class is unchecked against measurements", "r²SCAN+rVV10": -0.22, "rev-vdW-DF2": -0.19, "RPBE-D3": -0.22, "HSE06-D3": -0.23, "ωB97M-V": -0.24}, {"member": "NH3", "note": "0.6 per nm²; hydrogen-bonded, reaching below the outermost atoms; its class is unchecked against measurements", "r²SCAN+rVV10": -0.77, "rev-vdW-DF2": -0.72, "RPBE-D3": -0.67, "HSE06-D3": -0.73, "ωB97M-V": -0.71}, {"member": "H2O", "note": "0.6 per nm²; hydrogen-bonded, reaching below the outermost atoms; its class is unchecked against measurements", "r²SCAN+rVV10": -0.82, "rev-vdW-DF2": -0.74, "RPBE-D3": -0.63, "HSE06-D3": -0.74, "ωB97M-V": -0.75}, {"member": "HF", "note": "0.6 per nm²; hydrogen-bonded, reaching below the outermost atoms; its class is unchecked against measurements", "r²SCAN+rVV10": -0.68, "rev-vdW-DF2": -0.63, "RPBE-D3": -0.5, "HSE06-D3": -0.61, "ωB97M-V": -0.61}], "agreement": {"margin": 0.05, "all methods": {"on_each_member's_sign": {"agree": 4, "disagree": 0}, "on_each_pair's_order": {"agree": 5, "disagree": 0, "too_close_to_tell": 1}}, "rev-vdW-DF2 against r²SCAN+rVV10": {"on_each_member's_sign": {"agree": 4, "disagree": 0}, "on_each_pair's_order": {"agree": 5, "disagree": 0, "too_close_to_tell": 1}, "mean_difference": 0.0525, "mean_absolute_difference_as_percent_of_the_mean_size": 8.4, "mean_absolute_difference_in_changes_between_members_as_percent_of_their_mean_size": 7.9}, "RPBE-D3 against r²SCAN+rVV10": {"on_each_member's_sign": {"agree": 4, "disagree": 0}, "on_each_pair's_order": {"agree": 5, "disagree": 0, "too_close_to_tell": 1}, "mean_difference": 0.117, "mean_absolute_difference_as_percent_of_the_mean_size": 18.9, "mean_absolute_difference_in_changes_between_members_as_percent_of_their_mean_size": 34.4}, "HSE06-D3 against r²SCAN+rVV10": {"on_each_member's_sign": {"agree": 4, "disagree": 0}, "on_each_pair's_order": {"agree": 5, "disagree": 0, "too_close_to_tell": 1}, "mean_difference": 0.045, "mean_absolute_difference_as_percent_of_the_mean_size": 8.0, "mean_absolute_difference_in_changes_between_members_as_percent_of_their_mean_size": 15.9}, "ωB97M-V against r²SCAN+rVV10": {"on_each_member's_sign": {"agree": 4, "disagree": 0}, "on_each_pair's_order": {"agree": 5, "disagree": 0, "too_close_to_tell": 1}, "mean_difference": 0.045, "mean_absolute_difference_as_percent_of_the_mean_size": 8.8, "mean_absolute_difference_in_changes_between_members_as_percent_of_their_mean_size": 14.8}}}]}